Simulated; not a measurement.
{"formula": "Sc5GaSb3", "space_group": "Pnma", "property": "orbital make-up of the electronic states", "method": {"name": "r²SCAN, with Löwdin's projections of the states", "program": "our DFT code", "known_error": "In our tests on 61 crystals, our DFT code and VASP agreed within 0.05 eV on a centre and 1 point on a share nine times in ten, but another choice of orbitals often changes a share by 10 to 60% of itself, and typically moves a centre by 0.1 eV, or by 0.3 for an early metal's d and 0.7 for a metal's p."}, "notes": ["Our DFT code projects the states on free atoms' orbitals, made orthogonal by Löwdin's method, and our own script averages over energy, so counts and shares are approximate.", "A shell's centre is the mean energy of the middle 80% of its filled states, over all its element's atoms, and its marks are the means around their 10% and 90% points. Its count includes its share of the bonds, so a formally empty shell has one too.", "Energies are from the Fermi level, and states are counted down to −17 eV. A shell may have gaps between its marks, so its centre is a mean and needn't be a level. Weight in a distant band can pull a mark far out, and the centre too.", "Densities of states are of both spins, and are converged to about 5%, except beside narrow peaks and in dips. Those at the Fermi level are averaged over about 0.1 eV, so beside a steep edge they take in its tail.", "The rest of the states lies in shells that aren't named, such as most elements' outer s, or in no orbital, as between the atoms. Most metals' empty p shells aren't projected on, so their neighbours' counts and shares take in part of that weight.", "The d shell of Sc is wide enough to take in part of the neighbours' states, so its weight in the filled states and at the Fermi level can be too high.", "These states are calculated without spin–orbit coupling, which would split Sb 5p."], "caution": "The crystal's structure or ground state is in some doubt; see the notes after the results.", "structure": {"cell": {"a": 7.568, "b": 14.365, "c": 7.585}, "sites": [["Sc", "4c", 0.2262, 0.25, 0.0074], ["Sc", "8d", 0.0648, 0.1153, 0.3191], ["Sc", "8d", 0.1033, 0.6219, 0.1484], ["Ga", "4c", 0.3718, 0.25, 0.3528], ["Sb", "4c", 0.0949, 0.25, 0.6248], ["Sb", "8d", 0.2423, 0.0452, 0.9775]], "relaxed_in": "r²SCAN", "starting_structure": "a guess, made by putting other elements into another crystal's structure, and relaxing or resizing it with learned potentials"}, "values": {"filled_shells": {"Sc 3d": {"electrons_per_atom": 1.9, "centre_eV": -2.0, "lower_mark_eV": -5.8, "upper_mark_eV": -0.2}, "Ga 4s": {"electrons_per_atom": 1.3, "centre_eV": -6.48, "lower_mark_eV": -7.6, "upper_mark_eV": -3.5}, "Ga 4p": {"electrons_per_atom": 2.7, "centre_eV": -2.14, "lower_mark_eV": -5.5, "upper_mark_eV": -0.8}, "Sb 5s": {"electrons_per_atom": 1.6, "centre_eV": -10.01, "lower_mark_eV": -10.8, "upper_mark_eV": -7.8}, "Sb 5p": {"electrons_per_atom": 4.0, "centre_eV": -3.19, "lower_mark_eV": -4.9, "upper_mark_eV": -1.6}}, "states_at_the_fermi_level_per_eV_per_atom": 0.74, "mean_states_per_eV_per_atom_in_ranges_from_the_fermi_level": {"−1.5 to 0 eV": 0.47, "−0.3 to 0 eV": 0.5, "0 to 0.3 eV": 0.9, "0 to 1.5 eV": 0.88}, "shares_at_the_fermi_level_percent": {"Sc 3d": 87, "Sb 5p": 3, "Ga 4p": 2, "the rest": 8}, "states_at_the_fermi_level_per_eV_per_atom_of_its_element": {"Sc 3d": 1.17, "Ga 4s": 0.006, "Ga 4p": 0.11, "Sb 5s": 0.006, "Sb 5p": 0.059}}, "ground_state": {"method": "r²SCAN", "program": "our DFT code", "energy_above_hull_meV_per_atom": 0, "magnetic_order": "ferromagnetic", "kind_of_order_is_decided_in_this_method": false}, "notes_on_the_results": {"notes": ["Within 1.5 eV of the Fermi level the density of states, per eV and atom and averaged over about 0.1 eV, is highest (1.20) at the upper end of that range. Within 1.5 eV of the Fermi level it is lowest (0.16) at −0.85 eV.", "The remaining notes are on the crystal's structure and ground state.", "The magnetic order is undecided, since the lowest states are too close to rank with confidence. DFT often gives a metal weak moments that the real one lacks, so this one's may not be real."]}, "run_times": {"this_property": ["Our DFT code, r²SCAN single point with density of states (36 atoms, 75 k-points, 405-point k-mesh for the density of states, spin-polarised): 16 min on 16 vCPUs (Intel Xeon)."]}}